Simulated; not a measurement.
{"material": "Pnma YF₃(010) on Imma SiB₃(010)", "family": "junctions of semiconductors and insulators", "design": {"substrate": "SiB3", "film": "YF3", "fit": 1}, "method": "One abrupt interface between two stoichiometric slabs in vacuum, at 0 K, with the film strained to the substrate. Indices are on the axes of each space group's standard setting. Each crystal was relaxed beforehand in r²SCAN+rVV10 in VASP. The learned potential PET-MAD ranked its faces and endings, and with D3 chose the arrangement, and but for magnetic metals and some other magnets set the film's thinning and inner displacements and each slab's far face, which DFT holds as they are. r²SCAN+rVV10 in our DFT code (PAW, 480 eV, dipole correction) relaxed up to 6 Å on each side of the interface, and the same atoms of each slab alone, for up to three pairs of endings. The values are those of the pair with the highest work of separation less the cost of its two cuts, which is the potential's less what the bare slabs gain in DFT. Band edges are those of the unstrained bulk crystals in HSE06, plus any spin–orbit shift from r²SCAN in VASP, lined up by the atoms' potentials in each slab's middle, and followed to the interface along any field there.", "check_against_measurements": {"summary": "The valence offsets were compared with published measurements on 103 pairs, whatever face was measured, and the conduction offsets on 40, many of them derived from measured gaps. They were 0.91 and 0.93 eV off (root mean square). Half of the valence offsets were within 0.38 eV, but 19 missed by over 1 eV, and the worst by 3.9 eV. Sorted afterwards, those with a face that is said to be made neutral by a partly filled plane, or with a warning of a field, did no better than predicting no change, and those with a gap of over 6 eV were about 1.2 eV off. The work and the dipole are unchecked. About a fifth of the library was added after this comparison: most of its magnets, ordered alloys and semimetals, every crystal of over 24 atoms, and those with Pr, Nd or a noble gas.", "properties": {"valence offset": {"bar": "missed, with a mean error in a change of 0.92 eV, against a bar of 0.35 and 1.76 for predicting no change", "least_change_taken_as_resolved": "0.95 eV"}, "conduction offset": {"bar": "missed, with a mean error in a change of 0.70 eV, against a bar of 0.35 and 1.42 for predicting no change", "least_change_taken_as_resolved": "0.95 eV"}}}, "known_limit": "Our DFT code often warns that a k-mesh, which is shifted off Γ, lacks the crystal's symmetry. For 107 bulk crystals with that warning, the HSE06 gaps were within 0.1 eV of VASP's. Its effect on the slabs is untested.", "warnings": ["Only those faces of SiB₃ that have small cells were tried, so it may have one of lower energy.", "Nothing tests how far the two crystals would react in time, or whether this interface could be grown. Other faces, endings or oxygen contents can give very different values."], "caution": "Some of these results are doubtful; see the notes after them.", "substrate": {"formula": "SiB3", "space_group": "Imma", "lattice_lengths_A": [8.352, 12.542, 6.2], "face": "(010)", "cells_in_the_ending": 1, "outer_planes_before_relaxing": "Si₂, Si₂ at 1.2 Å, B₄ at 1.7 Å, B₄ at 2.2 Å (the cut goes through a plane of Si₄, and leaves it partly filled, with Si₂)", "on_the_relaxed_bare_face": "each element's outermost atom lies at a depth of 0.0 Å for Si and 1.2 Å for B", "hse06_gap_eV": 2.19, "r2scan_rvv10_gap_without_spin_orbit_coupling_eV": 1.53, "spin_orbit_coupling_included": false, "bare_ionisation_energy_eV": 5.92, "bare_electron_affinity_eV": 3.74}, "film": {"formula": "YF3", "space_group": "Pnma", "lattice_lengths_A": [6.37, 6.835, 4.34], "face": "(010)", "cells_in_the_ending": 1, "outer_planes_before_relaxing": "F₂, Y₂F₂ at 1.3 Å, F₂ at 2.6 Å", "on_the_relaxed_bare_face": "each element's outermost atom lies at a depth of 0.0 Å for F and 1.3 Å for Y", "note": "The lattice lengths are the unstrained crystal's, and the bare levels the strained film's.", "hse06_gap_eV": 10.31, "r2scan_rvv10_gap_without_spin_orbit_coupling_eV": 8.72, "spin_orbit_coupling_included": true, "bare_ionisation_energy_eV": 10.94, "bare_electron_affinity_eV": 0.63}, "fit": "2 cells of YF₃(010) on 1 of SiB₃(010), with [100] along [001], in 51.8 Å² and 224 atoms; the film is strained by −2.7% and −3.8% in the plane and +2.4% along its normal", "values": {"valence_offset_eV": -5.83, "conduction_offset_eV": 2.3, "work_of_separation_J_per_m2": 0.5, "shortest_distance_across_A": 1.91, "interface_dipole_eV": -0.81, "alignment": "straddling (type I), with the lower conduction edge in SiB₃ and the higher valence edge in SiB₃"}, "standard_errors": {}, "definitions": {"valence_offset_eV": "The film's valence edge less the substrate's.", "conduction_offset_eV": "The film's conduction edge less the substrate's.", "work_of_separation_J_per_m2": "The energy to part the interface into two relaxed slabs, with the film still strained.", "shortest_distance_across_A": "The shortest distance between an atom of the substrate and one of the film.", "interface_dipole_eV": "How far joining raises the film's levels against the substrate's, from where a common vacuum level puts them."}, "search": ["the learned potential PET-MAD, with D3's dispersion, relaxed 32 placings, and has a work of separation of 0.59 J/m² for this one", "SiB₃ ends, before relaxing and in one cell of its face, in Si₂, Si₂ at 1.2 Å, B₄ at 1.7 Å, B₄ at 2.2 Å (the cut goes through a plane of Si₄, and leaves it partly filled, with Si₂)", "YF₃ ends, before relaxing and in one cell of its face, in F₂, Y₂F₂ at 1.3 Å, F₂ at 2.6 Å"], "other_endings": [], "bonding": "shortest distance across 1.91 Å (F–Si, the film's atom first); contacts within 1.17 times their covalent radii and 0.7 Å of both atoms' shortest: F–Si 1.9 per nm² at 1.91 Å", "structure": {"cell_A": [[6.2, 0.0, 0.0], [0.0, 8.352, 0.0], [0.0, 0.0, 60.48]], "symbols": "Si Si Si Si B B B B B B B B B B B B B B B B B B B B B B B B Si Si Si Si Si Si Si Si B B B B B B B B B B B B B B B B B B B B B B B B Si Si Si Si Si Si Si Si B B B B B B B B B B B B B B B B B B B B B B B B Si Si Si Si Si Si Si Si B B B B B B B B B B B B B B B B B B B B B B B B Si Si Si Si F F Y Y F F F F F F Y Y F F F F F F Y Y F F F F F F Y Y F F F F F F Y Y F F F F F F Y Y F F F F F F Y Y F F F F F F Y Y F F F F F F Y Y F F F F F F Y Y F F F F F F Y Y F F F F F F Y Y F F F F", "substrate_atoms": 128, "positions_from_the_learned_potential_A": [[3.73, 2.21, 7.14], [6.02, 2.19, 6.74], [3.08, 4.14, 8.09], [6.2, 0.41, 8.13], [6.16, 3.22, 8.62], [3.13, 7.54, 8.76], [6.15, 4.95, 8.79], [3.14, 0.93, 8.62], [1.4, 4.17, 9.1], [1.7, 0.03, 9.09], [4.74, 4.17, 9.2], [4.54, 8.35, 9.2], [0.97, 2.71, 10.04], [2.12, 6.89, 10.0], [0.94, 5.65, 10.01], [2.14, 1.47, 10.04], [5.24, 5.65, 10.08], [4.07, 1.46, 10.11], [5.23, 2.71, 10.12], [4.06, 6.88, 10.07], [1.43, 4.19, 10.92], [1.66, 8.35, 10.91], [4.81, 4.18, 11.01], [4.48, 8.33, 11.0], [0.03, 5.11, 11.47], [3.07, 0.9, 11.47], [0.03, 3.27, 11.47], [3.06, 7.42, 11.46], [3.11, 4.18, 12.0], [6.18, 8.35, 11.99], [0.39, 6.11, 13.18], [2.71, 6.42, 13.18], [0.39, 2.24, 13.18], [2.71, 1.94, 13.18], [6.18, 0.0, 14.38], [3.12, 4.18, 14.38], [3.08, 7.43, 14.9], [0.02, 3.25, 14.9], [3.08, 0.93, 14.9], [0.02, 5.1, 14.9], [4.49, 0.0, 15.38], [4.81, 4.18, 15.38], [1.68, 0.0, 15.45], [1.42, 4.18, 15.45], [4.06, 6.89, 16.3], [5.24, 2.71, 16.3], [4.06, 1.46, 16.3], [5.24, 5.64, 16.3], [2.14, 1.46, 16.34], [0.96, 5.64, 16.34], [2.14, 6.89, 16.34], [0.96, 2.71, 16.34], [4.52, 0.0, 17.19], [4.78, 4.18, 17.19], [1.71, 0.0, 17.25], [1.39, 4.18, 17.25], [3.12, 0.93, 17.73], [6.18, 5.1, 17.73], [3.12, 7.43, 17.73], [6.18, 3.25, 17.73], [0.02, 0.0, 18.26], [3.08, 4.18, 18.26], [3.49, 1.94, 19.45], [5.81, 2.24, 19.45], [3.49, 6.42, 19.45], [5.81, 6.11, 19.45], [3.08, 4.18, 20.65], [0.02, 0.0, 20.65], [6.18, 3.25, 21.17], [3.12, 7.43, 21.17], [6.18, 5.1, 21.17], [3.12, 0.93, 21.17], [1.39, 4.18, 21.65], [1.71, 0.0, 21.65], [4.78, 4.18, 21.72], [4.52, 0.0, 21.72], [0.96, 2.71, 22.57], [2.14, 6.89, 22.57], [0.96, 5.64, 22.57], [2.14, 1.46, 22.57], [5.24, 5.64, 22.61], [4.06, 1.46, 22.61], [5.24, 2.71, 22.61], [4.06, 6.89, 22.61], [1.42, 4.18, 23.46], [1.68, 0.0, 23.46], [4.81, 4.18, 23.52], [4.49, 0.0, 23.52], [0.02, 5.1, 24.0], [3.08, 0.93, 24.0], [0.02, 3.25, 24.0], [3.08, 7.43, 24.0], [3.12, 4.18, 24.53], [6.18, 0.0, 24.53], [0.39, 6.11, 25.72], [2.71, 6.42, 25.72], [0.39, 2.24, 25.72], [2.71, 1.94, 25.72], [6.18, 8.3, 26.91], [3.12, 4.23, 26.92], [3.07, 7.36, 27.51], [0.02, 3.35, 27.36], [3.07, 0.82, 27.35], [0.03, 5.17, 27.51], [4.48, 8.3, 27.92], [4.82, 4.23, 27.92], [1.67, 8.3, 27.98], [1.43, 4.22, 27.99], [4.06, 6.93, 29.0], [5.25, 2.69, 28.66], [4.04, 1.48, 28.65], [5.23, 5.59, 29.0], [2.14, 1.48, 28.7], [0.98, 5.59, 29.03], [2.12, 6.93, 29.03], [0.95, 2.69, 28.7], [4.51, 0.18, 29.72], [4.79, 3.99, 29.73], [1.7, 0.17, 29.79], [1.39, 4.0, 29.8], [3.11, 1.16, 30.17], [6.19, 4.88, 30.4], [3.11, 7.66, 30.39], [6.18, 3.0, 30.17], [6.2, 0.88, 30.53], [3.1, 3.24, 30.49], [3.43, 6.28, 31.83], [5.8, 6.32, 31.77], [5.1, 7.91, 53.74], [2.0, 0.64, 53.74], [0.21, 0.83, 52.45], [3.31, 7.73, 52.45], [4.22, 5.71, 52.47], [1.12, 7.02, 52.47], [2.04, 0.65, 51.12], [5.14, 7.9, 51.12], [6.17, 5.79, 50.24], [3.07, 6.94, 50.24], [1.82, 5.58, 48.93], [4.92, 7.15, 48.93], [4.0, 0.81, 48.92], [0.89, 7.74, 48.92], [3.06, 6.94, 47.63], [6.17, 5.78, 47.63], [5.14, 7.87, 46.72], [2.04, 0.68, 46.72], [0.19, 0.9, 45.43], [3.29, 7.67, 45.42], [4.22, 5.65, 45.43], [1.12, 7.08, 45.43], [2.04, 0.68, 44.13], [5.15, 7.87, 44.13], [6.17, 5.78, 43.22], [3.06, 6.94, 43.22], [1.82, 5.57, 41.93], [4.92, 7.15, 41.93], [3.99, 0.81, 41.93], [0.89, 7.74, 41.93], [3.06, 6.94, 40.63], [6.17, 5.78, 40.63], [5.14, 7.87, 39.73], [2.04, 0.68, 39.72], [0.18, 0.9, 38.47], [3.28, 7.66, 38.47], [4.21, 5.65, 38.4], [1.1, 7.08, 38.4], [2.03, 0.67, 37.1], [5.15, 7.84, 37.13], [0.0, 5.79, 36.16], [3.09, 6.93, 36.17], [1.88, 5.54, 34.96], [4.97, 7.2, 34.99], [3.95, 0.79, 34.92], [0.95, 7.72, 34.81], [3.11, 7.08, 33.56], [0.08, 5.68, 33.51], [5.1, 3.74, 53.74], [2.0, 4.81, 53.74], [0.21, 5.0, 52.45], [3.31, 3.55, 52.45], [4.22, 1.53, 52.47], [1.12, 2.85, 52.47], [2.04, 4.83, 51.12], [5.14, 3.72, 51.12], [6.17, 1.61, 50.24], [3.07, 2.76, 50.24], [1.82, 1.4, 48.93], [4.92, 2.97, 48.93], [4.0, 4.99, 48.92], [0.89, 3.56, 48.92], [3.06, 2.77, 47.63], [6.17, 1.6, 47.63], [5.14, 3.7, 46.72], [2.04, 4.86, 46.72], [0.19, 5.07, 45.43], [3.29, 3.49, 45.42], [4.22, 1.48, 45.43], [1.12, 2.9, 45.43], [2.04, 4.86, 44.13], [5.15, 3.7, 44.13], [6.17, 1.61, 43.22], [3.06, 2.77, 43.22], [1.82, 1.39, 41.93], [4.92, 2.97, 41.93], [3.99, 4.99, 41.93], [0.89, 3.56, 41.93], [3.06, 2.77, 40.63], [6.17, 1.6, 40.63], [5.14, 3.7, 39.73], [2.04, 4.86, 39.72], [0.18, 5.07, 38.46], [3.28, 3.48, 38.47], [4.2, 1.46, 38.39], [1.1, 2.92, 38.39], [2.05, 4.89, 37.12], [5.13, 3.71, 37.1], [6.12, 1.57, 36.23], [3.03, 2.81, 36.23], [1.77, 1.46, 34.94], [4.88, 2.92, 34.95], [4.07, 5.03, 34.82], [0.85, 3.6, 34.9], [3.06, 2.78, 33.66], [6.16, 1.6, 33.67]], "relaxed_positions_A": [[3.73, 2.21, 7.14], [6.02, 2.19, 6.74], [3.08, 4.14, 8.09], [6.2, 0.41, 8.13], [6.16, 3.22, 8.62], [3.13, 7.54, 8.76], [6.15, 4.95, 8.79], [3.14, 0.93, 8.62], [1.4, 4.17, 9.1], [1.7, 0.03, 9.09], [4.74, 4.17, 9.2], [4.54, 8.35, 9.2], [0.97, 2.71, 10.04], [2.12, 6.89, 10.0], [0.94, 5.65, 10.01], [2.14, 1.47, 10.04], [5.24, 5.65, 10.08], [4.07, 1.46, 10.11], [5.23, 2.71, 10.12], [4.06, 6.88, 10.07], [1.43, 4.19, 10.92], [1.66, 8.35, 10.91], [4.81, 4.18, 11.01], [4.48, 8.33, 11.0], [0.03, 5.11, 11.47], [3.07, 0.9, 11.47], [0.03, 3.27, 11.47], [3.06, 7.42, 11.46], [3.11, 4.18, 12.0], [6.18, 8.35, 11.99], [0.39, 6.11, 13.18], [2.71, 6.42, 13.18], [0.39, 2.24, 13.18], [2.71, 1.94, 13.18], [6.18, 0.0, 14.38], [3.12, 4.18, 14.38], [3.08, 7.43, 14.9], [0.02, 3.25, 14.9], [3.08, 0.93, 14.9], [0.02, 5.1, 14.9], [4.49, 0.0, 15.38], [4.81, 4.18, 15.38], [1.68, 0.0, 15.45], [1.42, 4.18, 15.45], [4.06, 6.89, 16.3], [5.24, 2.71, 16.3], [4.06, 1.46, 16.3], [5.24, 5.64, 16.3], [2.14, 1.46, 16.34], [0.96, 5.64, 16.34], [2.14, 6.89, 16.34], [0.96, 2.71, 16.34], [4.52, 0.0, 17.19], [4.78, 4.18, 17.19], [1.71, 0.0, 17.25], [1.39, 4.18, 17.25], [3.12, 0.93, 17.73], [6.18, 5.1, 17.73], [3.12, 7.43, 17.73], [6.18, 3.25, 17.73], [0.02, 0.0, 18.26], [3.08, 4.18, 18.26], [3.49, 1.94, 19.45], [5.81, 2.24, 19.45], [3.49, 6.42, 19.45], [5.81, 6.11, 19.45], [3.08, 4.18, 20.65], [0.02, 0.0, 20.65], [6.18, 3.25, 21.17], [3.12, 7.43, 21.17], [6.18, 5.1, 21.17], [3.12, 0.93, 21.17], [1.39, 4.18, 21.65], [1.71, 0.0, 21.65], [4.78, 4.18, 21.72], [4.52, 0.0, 21.72], [0.96, 2.71, 22.57], [2.14, 6.89, 22.57], [0.96, 5.64, 22.57], [2.14, 1.46, 22.57], [5.24, 5.64, 22.61], [4.06, 1.46, 22.61], [5.24, 2.71, 22.61], [4.06, 6.89, 22.61], [1.42, 4.18, 23.46], [1.68, 0.0, 23.46], [4.81, 4.18, 23.52], [4.49, 0.0, 23.52], [0.02, 5.1, 24.0], [3.08, 0.93, 24.0], [0.02, 3.25, 24.0], [3.08, 7.43, 24.0], [3.12, 4.18, 24.53], [6.18, 0.0, 24.53], [0.39, 6.11, 25.72], [2.71, 6.42, 25.72], [0.39, 2.24, 25.72], [2.71, 1.94, 25.72], [6.19, 8.29, 26.92], [3.13, 4.24, 26.93], [3.09, 7.36, 27.5], [0.03, 3.33, 27.39], [3.09, 0.85, 27.36], [0.03, 5.16, 27.53], [4.49, 8.3, 27.91], [4.83, 4.21, 27.95], [1.69, 8.31, 27.98], [1.43, 4.21, 28.01], [4.08, 6.92, 28.97], [5.26, 2.69, 28.71], [4.07, 1.47, 28.68], [5.24, 5.6, 28.99], [2.16, 1.47, 28.73], [1.0, 5.6, 29.03], [2.14, 6.92, 29.02], [0.97, 2.69, 28.76], [4.55, 0.14, 29.7], [4.81, 4.0, 29.8], [1.7, 0.13, 29.78], [1.39, 4.01, 29.87], [3.14, 1.1, 30.17], [6.2, 4.98, 30.42], [3.13, 7.63, 30.36], [6.19, 2.97, 30.2], [6.21, 0.6, 30.72], [3.11, 3.15, 30.45], [3.44, 6.52, 32.0], [5.79, 6.6, 31.65], [5.59, 8.58, 53.54], [2.48, 1.31, 53.54], [0.69, 1.5, 52.24], [3.79, 8.4, 52.24], [4.71, 6.38, 52.26], [1.61, 7.69, 52.27], [2.52, 1.32, 50.91], [5.62, 8.57, 50.91], [6.66, 6.46, 50.03], [3.56, 7.61, 50.03], [2.3, 6.25, 48.72], [5.4, 7.82, 48.72], [4.48, 1.48, 48.71], [1.38, 8.41, 48.71], [3.55, 7.61, 47.42], [6.65, 6.45, 47.42], [5.63, 8.54, 46.52], [2.53, 1.35, 46.51], [0.67, 1.57, 45.22], [3.78, 8.34, 45.22], [4.7, 6.32, 45.22], [1.6, 7.75, 45.22], [2.53, 1.35, 43.92], [5.63, 8.54, 43.92], [6.65, 6.45, 43.02], [3.55, 7.61, 43.02], [2.31, 6.24, 41.72], [5.4, 7.82, 41.72], [4.48, 1.48, 41.72], [1.38, 8.41, 41.72], [3.55, 7.61, 40.42], [6.65, 6.45, 40.42], [5.63, 8.54, 39.52], [2.53, 1.35, 39.52], [0.68, 1.56, 38.23], [3.77, 8.34, 38.23], [4.7, 6.32, 38.21], [1.6, 7.75, 38.23], [2.52, 1.34, 36.92], [5.64, 8.52, 36.94], [0.45, 6.45, 35.99], [3.53, 7.62, 36.02], [2.31, 6.25, 34.69], [5.39, 7.83, 34.78], [4.5, 1.47, 34.85], [1.35, 8.39, 34.63], [3.55, 7.92, 33.46], [0.31, 6.3, 33.39], [5.59, 4.41, 53.54], [2.48, 5.49, 53.54], [0.69, 5.67, 52.24], [3.79, 4.22, 52.24], [4.71, 2.2, 52.26], [1.61, 3.52, 52.27], [2.52, 5.5, 50.91], [5.62, 4.39, 50.91], [6.66, 2.28, 50.03], [3.56, 3.43, 50.03], [2.3, 2.07, 48.72], [5.4, 3.64, 48.72], [4.48, 5.66, 48.71], [1.38, 4.23, 48.71], [3.55, 3.44, 47.42], [6.65, 2.27, 47.42], [5.63, 4.37, 46.52], [2.53, 5.53, 46.51], [0.67, 5.74, 45.22], [3.78, 4.16, 45.22], [4.7, 2.15, 45.22], [1.6, 3.58, 45.22], [2.53, 5.53, 43.92], [5.63, 4.37, 43.92], [6.65, 2.28, 43.02], [3.55, 3.44, 43.02], [2.31, 2.06, 41.72], [5.4, 3.64, 41.72], [4.48, 5.66, 41.72], [1.38, 4.23, 41.72], [3.55, 3.44, 40.42], [6.65, 2.27, 40.42], [5.63, 4.37, 39.52], [2.53, 5.53, 39.52], [0.68, 5.73, 38.22], [3.78, 4.16, 38.22], [4.7, 2.14, 38.21], [1.6, 3.57, 38.23], [2.52, 5.53, 36.93], [5.63, 4.36, 36.92], [6.67, 2.29, 36.05], [3.52, 3.45, 36.02], [2.29, 2.1, 34.7], [5.39, 3.6, 34.72], [4.47, 5.67, 34.77], [1.38, 4.26, 34.7], [3.62, 3.32, 33.42], [6.67, 2.29, 33.5]], "largest_force_eV_per_A": 0.02}, "notes_on_the_results": {"warnings": ["Alone, the slab of SiB₃ has states deep in its gap, as a face that isn't fully reconstructed does. Its bare levels, the dipole and the work may therefore be far from a real surface's, and so may the line-up where the crystals hardly bond.", "In the slab of YF₃, the elements' potentials have shifted from the bulk's by amounts that differ by 0.35 eV, and their mean places its edges.", "The joined cell has next to no gap in r²SCAN, so the offsets depend on how the states there are filled."]}, "run_times": ["structure search with the learned potential PET-MAD and D3 (224 atoms): 730 s on 16 vCPUs (AMD EPYC).", "r²SCAN+rVV10 potentials and edges of a bulk crystal in our DFT code, 2 runs (16 to 32 atoms): 5 to 14 s each on 16 vCPUs (AMD EPYC).", "HSE06 band edges of a bulk crystal in our DFT code, 2 runs (16 to 32 atoms): 9 to 16 s each on 16 vCPUs (Intel Xeon).", "r²SCAN+rVV10 relaxation of a slab in our DFT code, 4 runs (96 to 224 atoms): 55 to 1,299 s each on 16 vCPUs (AMD EPYC, Intel Xeon).", "r²SCAN+rVV10 single point of a slab in our DFT code, 3 runs (96 to 224 atoms): 42 to 585 s each on 16 vCPUs (AMD EPYC, Intel Xeon)."]}